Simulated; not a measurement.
{"formula": "TaO2At", "space_group": "Cmcm", "property": "effective masses", "method": {"name": "r²SCAN+rVV10 without spin–orbit coupling or phonons, as the bare bands' conductivity masses, averaged over each edge's carriers at 300 K", "program": "The DFT code and BoltzTraP2 26.3.1"}, "notes": ["The layers lie in the ac plane.", "A carrier's mass is the harmonic mean over directions.", "The distance to the next band is the least at one k-point, among the states within 0.1 eV of the edge.", "Spin–orbit coupling on its heavy atoms can change the masses markedly.", "Values are capped at 50 mₑ. A heavier mass is only rough, and the interpolation's noise can make it far too light.", "Coordinates of k are in the reciprocal axes of the conventional cell.", "The remaining notes are on the crystal's structure and ground state.", "Nearly all the compounds of At from which the hull is built are copies of like elements' compounds, so a missing competing phase is likelier than usual.", "Spin–orbit coupling, left out unless a result names it, is strong in At. In our r²SCAN tests it raised four astatides' formation energies by 0.2 eV per At atom, lowered KAtF₄'s by as much, and narrowed the astatides' gaps by up to 0.9 eV.", "The ground state's two gaps alone don't show whether spin–orbit coupling has inverted the bands."], "caution": "Some of these results are doubtful; see the notes after them.", "values": {"electron_mass_mₑ": 0.49, "electron_masses_by_direction_mₑ": {"along a": 0.27, "along c": 0.42, "along b": "over 50"}, "electron_mass_within_layers_mₑ": 0.32, "electron_density_of_states_mass_mₑ": 1.2, "effective_density_of_conduction_states_at_300_K_per_cm3": 3.3e+19, "conduction_bottom_at": "Γ", "distance_to_the_next_conduction_band_eV": 0.34, "hole_mass_mₑ": 0.6, "hole_masses_by_direction_mₑ": {"along a": 0.31, "along c": 0.9, "along b": 1.6}, "hole_mass_within_layers_mₑ": 0.46, "hole_density_of_states_mass_mₑ": 1.2, "effective_density_of_valence_states_at_300_K_per_cm3": 3.1e+19, "valence_top_at": "near k = (0, 1, 0.4)", "distance_to_the_next_valence_band_eV": 0.05}, "structure": {"cell": {"a": 3.85, "b": 21.5, "c": 3.814}, "sites": [["Ta", "4c", 0, 0.0639, 0.25], ["O", "4c", 0, 0.5706, 0.25], ["O", "4c", 0, 0.9688, 0.25], ["At", "4c", 0, 0.8259, 0.25]], "relaxed_in": "r²SCAN+rVV10", "starting_structure": "a guess, made by putting other elements into another crystal's structure, with its cell estimated from like compounds, by learned potentials and a fit to DFT's volumes"}, "ground_state": {"method": "r²SCAN+rVV10", "program": "dft", "energy_above_hull_meV_per_atom": 0, "magnetic_order": "none"}, "notes_on_the_results": {"notes": ["Electrons, whose edge lies at Γ: 0.27 mₑ along a, 0.42 along c and 7600 along b, with a harmonic mean of 0.49. Within the layers the mass runs from 0.27 mₑ along a to 0.42 along c, with a harmonic mean of 0.32. Their density-of-states mass, with all bands and valleys, is 1.19 mₑ. At the edge's own wavevector, the next band lies 0.42 eV higher. Among the states within 0.1 eV of the edge, that vertical distance falls to about 0.34 eV.", "HSE06 puts the conduction bottom at zone-boundary point k = (0, 1, 0), so the electrons' masses may differ from these.", "Spin–orbit coupling may invert these bands, which would make these masses false.", "With spin–orbit coupling the conduction bottom is at the zone-boundary point k = (0, 1, 0), so the electrons' masses may differ from these.", "The gap of these bands, 0.40 eV, is well under HSE06's with spin–orbit coupling, 0.81, so a light band's mass is probably too light.", "The remaining notes are on the crystal's structure and ground state.", "In r²SCAN+rVV10, a gap as narrow as this crystal's is often half the real one, or less."], "on_the_method": {"known_error": "These bands' gap is far from HSE06's, which our tests don't cover, and a light band's mass can then be off by a factor of two or more."}}, "run_times": {"this_property": ["r²SCAN+rVV10 single point with band energies, 2 runs (8 atoms, 128 k-points): 12 s (bands at 1 k-point) and 31 s (bands at 75 k-points) on 4 vCPUs (Intel Xeon).", "r²SCAN+rVV10 single point with band energies, 5 runs (8 atoms, 128 k-points): from 16 s (bands at 190 k-points) to 28 s (bands at 320 k-points) on 16 vCPUs (Intel Xeon), summing to 96 s.", "BoltzTraP2, band interpolation and Boltzmann transport (8 atoms, 4 bands, 727 irreducible k-points): 24 s on 4 vCPUs (AMD EPYC).", "Together these used 30 vCPU-minutes."]}}